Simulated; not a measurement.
{"material": "P-4m2 Si₃Ge(112) [diamond structure (110)] on Pnna SnWO₄(010)", "family": "junctions of semiconductors and insulators", "design": {"substrate": "SnWO4", "film": "Si3Ge", "fit": 1}, "method": "One abrupt interface between two stoichiometric slabs in vacuum, at 0 K, with the film strained to the substrate. Indices are on the axes of each space group's standard setting. Each crystal was relaxed beforehand in r²SCAN+rVV10 in VASP. The learned potential PET-MAD ranked its faces and endings, and with D3 chose the arrangement, and but for magnetic metals and some other magnets set the film's thinning and inner displacements and each slab's far face, which DFT holds as they are. r²SCAN+rVV10 in our DFT code (PAW, 480 eV, dipole correction) relaxed up to 6 Å on each side of the interface, and the same atoms of each slab alone, for up to three pairs of endings. The values are those of the pair with the highest work of separation less the cost of its two cuts, which is the potential's less what the bare slabs gain in DFT. Band edges are those of the unstrained bulk crystals in HSE06, plus any spin–orbit shift from r²SCAN in VASP, lined up by the atoms' potentials in each slab's middle, and followed to the interface along any field there.", "check_against_measurements": {"summary": "The valence offsets were compared with published measurements on 103 pairs, whatever face was measured, and the conduction offsets on 40, many of them derived from measured gaps. They were 0.91 and 0.93 eV off (root mean square). Half of the valence offsets were within 0.38 eV, but 19 missed by over 1 eV, and the worst by 3.9 eV. Sorted afterwards, those with a face that is said to be made neutral by a partly filled plane, or with a warning of a field, did no better than predicting no change, and those with a gap of over 6 eV were about 1.2 eV off. The work and the dipole are unchecked. About a fifth of the library was added after this comparison: most of its magnets, ordered alloys and semimetals, every crystal of over 24 atoms, and those with Pr, Nd or a noble gas.", "properties": {"valence offset": {"bar": "missed, with a mean error in a change of 0.92 eV, against a bar of 0.35 and 1.76 for predicting no change", "least_change_taken_as_resolved": "0.95 eV"}, "conduction offset": {"bar": "missed, with a mean error in a change of 0.70 eV, against a bar of 0.35 and 1.42 for predicting no change", "least_change_taken_as_resolved": "0.95 eV"}}}, "warnings": ["Si₃Ge is a small ordered cell, which stands for a crystal whose mixed atoms are usually disordered. Its gap and band edges may differ from a random one's by a few tenths of an eV.", "Nothing tests how far the two crystals would react in time, or whether this interface could be grown. Other faces, endings or oxygen contents can give very different values."], "caution": "Some of these results are doubtful; see the notes after them.", "substrate": {"formula": "SnWO4", "space_group": "Pnna", "lattice_lengths_A": [5.564, 11.667, 4.98], "face": "(010)", "cells_in_the_ending": 1, "outer_planes_before_relaxing": "Sn, O₂ at 1.2 Å, O₂ at 2.4 Å, W₂ at 2.9 Å (the cut goes through a plane of Sn₂, and leaves it partly filled, with Sn)", "on_the_relaxed_bare_face": "each element's outermost atom lies at a depth of 0.0 Å for Sn, 0.8 Å for O and 2.5 Å for W", "hse06_gap_eV": 1.78, "r2scan_rvv10_gap_without_spin_orbit_coupling_eV": 1.25, "spin_orbit_coupling_included": true, "bare_ionisation_energy_eV": 5.54, "bare_electron_affinity_eV": 3.76}, "film": {"formula": "Si3Ge", "space_group": "P-4m2", "lattice_lengths_A": [3.868, 3.868, 5.496], "face": "(112)", "cells_in_the_ending": 1, "outer_planes_before_relaxing": "Si₃Ge, Si₃Ge at 2.0 Å", "on_the_relaxed_bare_face": "each element's outermost atom lies at a depth of 0.0 Å for Ge and 0.3 Å for Si", "note": "The lattice lengths are the unstrained crystal's, and the bare levels the strained film's.", "hse06_gap_eV": 0.82, "r2scan_rvv10_gap_without_spin_orbit_coupling_eV": 0.47, "spin_orbit_coupling_included": true, "bare_ionisation_energy_eV": 5.21, "bare_electron_affinity_eV": 4.39}, "fit": "2 cells of Si₃Ge(112) on 3 of SnWO₄(010), with [1-10] along [100], in 83.1 Å² and 248 atoms; the film is strained by +1.7% and −3.7% in the plane and +0.1% along its normal", "values": {"valence_offset_eV": 0.8, "conduction_offset_eV": -0.15, "work_of_separation_J_per_m2": 0.7, "shortest_distance_across_A": 2.69, "interface_dipole_eV": 0.47, "alignment": "straddling (type I), with the lower conduction edge in Si₃Ge and the higher valence edge in Si₃Ge"}, "standard_errors": {}, "definitions": {"valence_offset_eV": "The film's valence edge less the substrate's.", "conduction_offset_eV": "The film's conduction edge less the substrate's.", "work_of_separation_J_per_m2": "The energy to part the interface into two relaxed slabs, with the film still strained.", "shortest_distance_across_A": "The shortest distance between an atom of the substrate and one of the film.", "interface_dipole_eV": "How far joining raises the film's levels against the substrate's, from where a common vacuum level puts them."}, "search": ["the learned potential PET-MAD, with D3's dispersion, relaxed 32 placings, and has a work of separation of 0.73 J/m² for this one", "SnWO₄ ends, before relaxing and in one cell of its face, in Sn, O₂ at 1.2 Å, O₂ at 2.4 Å, W₂ at 2.9 Å (the cut goes through a plane of Sn₂, and leaves it partly filled, with Sn)", "Si₃Ge ends, before relaxing and in one cell of its face, in Si₃Ge, Si₃Ge at 2.0 Å", "Si₃Ge's indices are on its ordered cell's axes, and its (112) is the (110) face of its parent diamond structure", "the far face of Si₃Ge, away from the interface, is capped with hydrogen, which the count of atoms includes"], "other_endings": [], "bonding": "shortest distance across 2.69 Å (Si–Sn, the film's atom first); contacts within 1.17 times their covalent radii and 0.7 Å of both atoms' shortest: Si–Sn 4.8 per nm² at 2.69–2.78 Å, Ge–Sn 2.4 per nm² at 2.83–2.86 Å", "structure": {"cell_A": [[0.0, 5.564, 0.0], [-14.939, 0.0, 0.0], [0.0, 0.0, 60.48]], "symbols": "Sn O O O O W W O O O O Sn Sn O O O O W W O O O O Sn Sn O O O O W W O O O O Sn Sn O O O O W W O O O O Sn Sn O O O O W W O O O O Sn Sn O O O O W W O O O O Sn Sn O O O O W W O O O O Sn Sn O O O O W W O O O O Sn Sn O O O O W W O O O O Sn Sn O O O O W W O O O O Sn Sn O O O O W W O O O O Sn Sn O O O O W W O O O O Sn Si Ge Si Si Si Ge Si Si Si Ge Si Si Si Ge Si Si Si Ge Si Si Si Ge Si Si Si Ge Si Si Si Ge Si Si Si Ge Si Si Si Ge Si Si Si Ge Si Si Si Ge Si Si H H H H Si Ge Si Si Si Ge Si Si Si Ge Si Si Si Ge Si Si Si Ge Si Si Si Ge Si Si Si Ge Si Si Si Ge Si Si Si Ge Si Si Si Ge Si Si Si Ge Si Si Si Ge Si Si H H H H", "substrate_atoms": 144, "positions_from_the_learned_potential_A": [[-6.2, 3.9, 6.75], [-9.49, 4.72, 7.64], [-5.58, 2.09, 7.6], [-7.64, 0.75, 8.73], [-7.21, 3.66, 8.68], [-6.26, 1.72, 9.26], [-8.73, 4.56, 9.3], [-10.12, 0.43, 9.84], [-4.72, 3.18, 9.87], [-7.97, 5.02, 10.99], [-6.98, 2.25, 10.93], [-6.37, 4.17, 12.16], [-8.57, 1.39, 12.16], [-6.98, 0.55, 13.38], [-7.96, 3.33, 13.38], [-4.98, 4.86, 14.52], [-9.96, 2.08, 14.52], [-8.71, 3.68, 15.08], [-6.22, 0.89, 15.08], [-7.47, 4.86, 15.64], [-7.47, 2.08, 15.64], [-5.47, 0.55, 16.78], [-9.47, 3.33, 16.78], [-6.08, 4.17, 17.99], [-8.86, 1.39, 17.99], [-9.47, 5.01, 19.21], [-5.47, 2.23, 19.21], [-7.47, 0.7, 20.35], [-7.47, 3.48, 20.35], [-6.22, 1.89, 20.91], [-8.71, 4.67, 20.91], [-9.96, 0.7, 21.47], [-4.98, 3.48, 21.47], [-7.96, 5.01, 22.61], [-6.98, 2.23, 22.61], [-6.37, 4.17, 23.83], [-8.57, 1.39, 23.83], [-6.96, 0.58, 25.04], [-7.99, 3.37, 25.04], [-4.79, 5.1, 26.13], [-10.22, 2.35, 26.13], [-8.65, 3.83, 26.75], [-6.23, 1.03, 26.75], [-7.31, 4.85, 27.31], [-7.6, 2.05, 27.27], [-5.35, 0.8, 28.41], [-9.44, 3.47, 28.35], [-9.72, 2.06, 29.79], [-1.22, 3.9, 6.75], [-4.51, 4.72, 7.64], [-0.6, 2.09, 7.6], [-2.66, 0.75, 8.73], [-2.23, 3.66, 8.68], [-1.28, 1.72, 9.26], [-3.75, 4.56, 9.3], [-5.14, 0.43, 9.84], [-14.68, 3.18, 9.87], [-2.99, 5.02, 10.99], [-2.0, 2.25, 10.93], [-1.39, 4.17, 12.16], [-3.59, 1.39, 12.16], [-2.0, 0.55, 13.38], [-2.98, 3.33, 13.38], [-0.0, 4.86, 14.52], [-4.98, 2.08, 14.52], [-3.73, 3.68, 15.08], [-1.24, 0.89, 15.08], [-2.49, 4.86, 15.64], [-2.49, 2.08, 15.64], [-0.49, 0.55, 16.78], [-4.49, 3.33, 16.78], [-1.1, 4.17, 17.99], [-3.88, 1.39, 17.99], [-4.49, 5.01, 19.21], [-0.49, 2.23, 19.21], [-2.49, 0.7, 20.35], [-2.49, 3.48, 20.35], [-1.24, 1.89, 20.91], [-3.73, 4.67, 20.91], [-4.98, 0.7, 21.47], [-0.0, 3.48, 21.47], [-2.98, 5.01, 22.61], [-2.0, 2.23, 22.61], [-1.39, 4.17, 23.83], [-3.59, 1.39, 23.83], [-2.01, 0.52, 25.02], [-2.93, 3.26, 25.06], [-14.76, 5.1, 26.08], [-5.13, 2.3, 26.13], [-3.7, 3.82, 26.71], [-1.22, 0.95, 26.68], [-2.29, 4.78, 27.26], [-2.66, 1.89, 27.42], [-0.41, 0.72, 28.33], [-4.39, 3.44, 28.34], [-3.71, 1.63, 29.26], [-11.18, 3.9, 6.75], [-14.47, 4.72, 7.64], [-10.56, 2.09, 7.6], [-12.62, 0.75, 8.73], [-12.19, 3.66, 8.68], [-11.24, 1.72, 9.26], [-13.71, 4.56, 9.3], [-0.17, 0.43, 9.84], [-9.7, 3.18, 9.87], [-12.95, 5.02, 10.99], [-11.96, 2.25, 10.93], [-11.35, 4.17, 12.16], [-13.55, 1.39, 12.16], [-11.96, 0.55, 13.38], [-12.94, 3.33, 13.38], [-9.96, 4.86, 14.52], [-14.94, 2.08, 14.52], [-13.69, 3.68, 15.08], [-11.2, 0.89, 15.08], [-12.45, 4.86, 15.64], [-12.45, 2.08, 15.64], [-10.45, 0.55, 16.78], [-14.45, 3.33, 16.78], [-11.06, 4.17, 17.99], [-13.84, 1.39, 17.99], [-14.45, 5.01, 19.21], [-10.45, 2.23, 19.21], [-12.45, 0.7, 20.35], [-12.45, 3.48, 20.35], [-11.2, 1.89, 20.91], [-13.69, 4.67, 20.91], [-14.94, 0.7, 21.47], [-9.96, 3.48, 21.47], [-12.94, 5.01, 22.61], [-11.96, 2.23, 22.61], [-11.35, 4.17, 23.83], [-13.55, 1.39, 23.83], [-12.0, 0.52, 25.03], [-12.9, 3.26, 25.05], [-9.81, 5.13, 26.18], [-0.23, 2.3, 26.1], [-13.64, 3.82, 26.69], [-11.21, 0.99, 26.7], [-12.28, 4.79, 27.28], [-12.7, 1.92, 27.41], [-10.48, 0.82, 28.38], [-14.42, 3.46, 28.3], [-13.91, 1.72, 29.31], [-11.45, 2.34, 52.51], [-9.54, 0.98, 52.49], [-13.32, 0.98, 52.48], [-7.67, 2.4, 52.47], [-13.32, 5.15, 50.59], [-11.43, 3.74, 50.58], [-7.7, 3.75, 50.56], [-9.54, 5.17, 50.55], [-7.73, 2.38, 48.66], [-13.3, 0.97, 48.64], [-9.57, 0.96, 48.63], [-11.41, 2.39, 48.62], [-9.6, 5.16, 46.72], [-7.7, 3.76, 46.71], [-11.45, 3.75, 46.69], [-13.28, 5.18, 46.68], [-11.46, 2.38, 44.77], [-9.56, 0.98, 44.77], [-13.31, 0.97, 44.75], [-7.67, 2.4, 44.74], [-13.32, 5.16, 42.83], [-11.41, 3.76, 42.82], [-7.69, 3.75, 42.81], [-9.53, 5.18, 42.8], [-7.71, 2.38, 40.89], [-13.27, 0.98, 40.88], [-9.55, 0.97, 40.87], [-11.39, 2.4, 40.86], [-9.56, 5.16, 38.95], [-7.66, 3.76, 38.94], [-11.41, 3.75, 38.93], [-13.25, 5.18, 38.92], [-11.42, 2.38, 37.01], [-9.52, 0.98, 37.0], [-13.27, 0.97, 36.99], [-7.63, 2.4, 36.98], [-13.31, 5.2, 35.04], [-11.43, 3.79, 35.08], [-7.64, 3.77, 35.07], [-9.51, 5.17, 35.07], [-7.67, 2.45, 33.14], [-13.25, 0.99, 33.05], [-9.54, 1.08, 33.26], [-11.39, 2.5, 33.09], [-9.51, 5.4, 31.32], [-0.19, 3.68, 30.99], [-11.28, 3.86, 31.13], [-13.24, 5.18, 31.05], [-11.45, 3.21, 53.72], [-9.51, 0.08, 53.73], [-13.35, 0.13, 53.71], [-7.66, 3.26, 53.69], [-3.98, 2.34, 52.51], [-2.07, 0.98, 52.49], [-5.85, 0.98, 52.48], [-0.2, 2.4, 52.47], [-5.85, 5.15, 50.59], [-3.96, 3.74, 50.58], [-0.23, 3.75, 50.56], [-2.07, 5.17, 50.55], [-0.26, 2.38, 48.66], [-5.83, 0.97, 48.64], [-2.1, 0.96, 48.63], [-3.94, 2.39, 48.62], [-2.13, 5.16, 46.72], [-0.23, 3.76, 46.71], [-3.98, 3.75, 46.69], [-5.81, 5.18, 46.68], [-3.99, 2.38, 44.77], [-2.09, 0.98, 44.77], [-5.84, 0.97, 44.75], [-0.2, 2.4, 44.74], [-5.85, 5.16, 42.83], [-3.94, 3.76, 42.82], [-0.23, 3.75, 42.81], [-2.06, 5.18, 42.8], [-0.24, 2.38, 40.89], [-5.8, 0.98, 40.88], [-2.08, 0.97, 40.87], [-3.92, 2.4, 40.86], [-2.1, 5.16, 38.95], [-0.19, 3.76, 38.94], [-3.94, 3.75, 38.93], [-5.78, 5.18, 38.92], [-3.95, 2.38, 37.01], [-2.05, 0.98, 37.0], [-5.8, 0.97, 36.99], [-0.17, 2.4, 36.98], [-5.8, 5.18, 35.06], [-3.92, 3.73, 35.04], [-0.19, 3.73, 35.03], [-2.02, 5.16, 35.0], [-0.23, 2.41, 33.07], [-5.82, 0.94, 33.04], [-2.03, 0.88, 33.01], [-3.87, 2.31, 33.11], [-2.17, 5.17, 30.93], [-7.83, 3.71, 31.07], [-3.88, 3.59, 31.17], [-5.8, 4.83, 31.3], [-3.98, 3.21, 53.72], [-2.04, 0.08, 53.73], [-5.88, 0.13, 53.71], [-0.19, 3.26, 53.69]], "relaxed_positions_A": [[-6.2, 3.9, 6.75], [-9.49, 4.72, 7.64], [-5.58, 2.09, 7.6], [-7.64, 0.75, 8.73], [-7.21, 3.66, 8.68], [-6.26, 1.72, 9.26], [-8.73, 4.56, 9.3], [-10.12, 0.43, 9.84], [-4.72, 3.18, 9.87], [-7.97, 5.02, 10.99], [-6.98, 2.25, 10.93], [-6.37, 4.17, 12.16], [-8.57, 1.39, 12.16], [-6.98, 0.55, 13.38], [-7.96, 3.33, 13.38], [-4.98, 4.86, 14.52], [-9.96, 2.08, 14.52], [-8.71, 3.68, 15.08], [-6.22, 0.89, 15.08], [-7.47, 4.86, 15.64], [-7.47, 2.08, 15.64], [-5.47, 0.55, 16.78], [-9.47, 3.33, 16.78], [-6.08, 4.17, 17.99], [-8.86, 1.39, 17.99], [-9.47, 5.01, 19.21], [-5.47, 2.23, 19.21], [-7.47, 0.7, 20.35], [-7.47, 3.48, 20.35], [-6.22, 1.89, 20.91], [-8.71, 4.67, 20.91], [-9.96, 0.7, 21.47], [-4.98, 3.48, 21.47], [-7.96, 5.01, 22.61], [-6.98, 2.23, 22.61], [-6.37, 4.17, 23.83], [-8.57, 1.39, 23.83], [-6.96, 0.57, 25.07], [-7.98, 3.36, 25.05], [-4.8, 5.1, 26.18], [-10.22, 2.35, 26.13], [-8.66, 3.84, 26.75], [-6.24, 1.02, 26.77], [-7.33, 4.85, 27.34], [-7.61, 2.05, 27.28], [-5.38, 0.8, 28.46], [-9.47, 3.47, 28.34], [-9.79, 2.07, 29.79], [-1.22, 3.9, 6.75], [-4.51, 4.72, 7.64], [-0.6, 2.09, 7.6], [-2.66, 0.75, 8.73], [-2.23, 3.66, 8.68], [-1.28, 1.72, 9.26], [-3.75, 4.56, 9.3], [-5.14, 0.43, 9.84], [-14.68, 3.18, 9.87], [-2.99, 5.02, 10.99], [-2.0, 2.25, 10.93], [-1.39, 4.17, 12.16], [-3.59, 1.39, 12.16], [-2.0, 0.55, 13.38], [-2.98, 3.33, 13.38], [-0.0, 4.86, 14.52], [-4.98, 2.08, 14.52], [-3.73, 3.68, 15.08], [-1.24, 0.89, 15.08], [-2.49, 4.86, 15.64], [-2.49, 2.08, 15.64], [-0.49, 0.55, 16.78], [-4.49, 3.33, 16.78], [-1.1, 4.17, 17.99], [-3.88, 1.39, 17.99], [-4.49, 5.01, 19.21], [-0.49, 2.23, 19.21], [-2.49, 0.7, 20.35], [-2.49, 3.48, 20.35], [-1.24, 1.89, 20.91], [-3.73, 4.67, 20.91], [-4.98, 0.7, 21.47], [-0.0, 3.48, 21.47], [-2.98, 5.01, 22.61], [-2.0, 2.23, 22.61], [-1.39, 4.17, 23.83], [-3.59, 1.39, 23.83], [-2.03, 0.51, 25.03], [-2.93, 3.25, 25.07], [-14.77, 5.09, 26.1], [-5.13, 2.29, 26.16], [-3.7, 3.81, 26.72], [-1.22, 0.92, 26.68], [-2.29, 4.77, 27.29], [-2.67, 1.87, 27.41], [-0.45, 0.73, 28.37], [-4.38, 3.41, 28.36], [-3.7, 1.61, 29.25], [-11.18, 3.9, 6.75], [-14.47, 4.72, 7.64], [-10.56, 2.09, 7.6], [-12.62, 0.75, 8.73], [-12.19, 3.66, 8.68], [-11.24, 1.72, 9.26], [-13.71, 4.56, 9.3], [-0.17, 0.43, 9.84], [-9.7, 3.18, 9.87], [-12.95, 5.02, 10.99], [-11.96, 2.25, 10.93], [-11.35, 4.17, 12.16], [-13.55, 1.39, 12.16], [-11.96, 0.55, 13.38], [-12.94, 3.33, 13.38], [-9.96, 4.86, 14.52], [-14.94, 2.08, 14.52], [-13.69, 3.68, 15.08], [-11.2, 0.89, 15.08], [-12.45, 4.86, 15.64], [-12.45, 2.08, 15.64], [-10.45, 0.55, 16.78], [-14.45, 3.33, 16.78], [-11.06, 4.17, 17.99], [-13.84, 1.39, 17.99], [-14.45, 5.01, 19.21], [-10.45, 2.23, 19.21], [-12.45, 0.7, 20.35], [-12.45, 3.48, 20.35], [-11.2, 1.89, 20.91], [-13.69, 4.67, 20.91], [-14.94, 0.7, 21.47], [-9.96, 3.48, 21.47], [-12.94, 5.01, 22.61], [-11.96, 2.23, 22.61], [-11.35, 4.17, 23.83], [-13.55, 1.39, 23.83], [-12.01, 0.51, 25.03], [-12.89, 3.24, 25.05], [-9.82, 5.14, 26.18], [-0.24, 2.29, 26.11], [-13.64, 3.8, 26.69], [-11.21, 0.99, 26.69], [-12.3, 4.78, 27.29], [-12.71, 1.92, 27.39], [-10.54, 0.81, 28.39], [-14.44, 3.45, 28.29], [-13.95, 1.74, 29.32], [-11.44, 2.4, 52.49], [-9.53, 1.04, 52.47], [-13.3, 1.03, 52.46], [-7.66, 2.46, 52.45], [-13.31, 5.21, 50.57], [-11.41, 3.8, 50.56], [-7.69, 3.81, 50.54], [-9.53, 5.23, 50.53], [-7.72, 2.43, 48.64], [-13.28, 1.03, 48.62], [-9.56, 1.02, 48.61], [-11.4, 2.45, 48.6], [-9.59, 5.21, 46.7], [-7.68, 3.81, 46.69], [-11.43, 3.8, 46.67], [-13.27, 5.24, 46.66], [-11.45, 2.43, 44.75], [-9.54, 1.03, 44.75], [-13.29, 1.02, 44.73], [-7.66, 2.46, 44.72], [-13.3, 5.21, 42.81], [-11.4, 3.81, 42.81], [-7.68, 3.8, 42.79], [-9.52, 5.24, 42.78], [-7.69, 2.43, 40.87], [-13.26, 1.03, 40.86], [-9.54, 1.02, 40.85], [-11.37, 2.46, 40.84], [-9.55, 5.21, 38.93], [-7.65, 3.81, 38.92], [-11.4, 3.8, 38.91], [-13.23, 5.24, 38.9], [-11.41, 2.43, 36.99], [-9.51, 1.03, 36.98], [-13.26, 1.02, 36.97], [-7.62, 2.46, 36.96], [-13.3, 5.27, 35.01], [-11.41, 3.85, 35.07], [-7.63, 3.82, 35.04], [-9.5, 5.24, 35.05], [-7.65, 2.51, 33.09], [-13.24, 1.06, 33.01], [-9.53, 1.13, 33.22], [-11.38, 2.56, 33.09], [-9.49, 5.42, 31.29], [-0.19, 3.75, 30.98], [-11.28, 3.91, 31.13], [-13.24, 5.22, 31.03], [-11.44, 3.27, 53.7], [-9.49, 0.14, 53.71], [-13.34, 0.19, 53.69], [-7.65, 3.32, 53.67], [-3.97, 2.4, 52.49], [-2.06, 1.04, 52.47], [-5.83, 1.03, 52.46], [-0.19, 2.46, 52.45], [-5.84, 5.21, 50.57], [-3.94, 3.8, 50.56], [-0.22, 3.81, 50.54], [-2.06, 5.23, 50.53], [-0.25, 2.43, 48.64], [-5.81, 1.03, 48.62], [-2.09, 1.02, 48.61], [-3.93, 2.45, 48.6], [-2.12, 5.21, 46.7], [-0.21, 3.81, 46.69], [-3.96, 3.8, 46.67], [-5.8, 5.24, 46.66], [-3.98, 2.43, 44.75], [-2.07, 1.03, 44.75], [-5.82, 1.02, 44.73], [-0.19, 2.46, 44.72], [-5.84, 5.21, 42.81], [-3.93, 3.81, 42.81], [-0.21, 3.8, 42.79], [-2.05, 5.24, 42.78], [-0.22, 2.43, 40.87], [-5.79, 1.03, 40.86], [-2.07, 1.02, 40.85], [-3.9, 2.46, 40.84], [-2.08, 5.21, 38.93], [-0.18, 3.81, 38.92], [-3.93, 3.8, 38.91], [-5.76, 5.24, 38.9], [-3.94, 2.43, 36.99], [-2.04, 1.03, 36.98], [-5.79, 1.02, 36.97], [-0.15, 2.46, 36.96], [-5.79, 5.22, 35.03], [-3.91, 3.78, 35.03], [-0.18, 3.79, 35.02], [-2.01, 5.22, 34.98], [-0.23, 2.48, 33.05], [-5.8, 0.99, 33.0], [-2.01, 0.92, 32.97], [-3.85, 2.34, 33.13], [-2.19, 5.23, 30.89], [-7.83, 3.75, 30.95], [-3.84, 3.59, 31.16], [-5.81, 4.75, 31.38], [-3.97, 3.27, 53.7], [-2.02, 0.14, 53.71], [-5.87, 0.19, 53.69], [-0.18, 3.32, 53.67]], "largest_force_eV_per_A": 0.066}, "notes_on_the_results": {"warnings": ["SnWO₄'s bare levels, and so the dipole, are those of its partly filled plane, and may be far from a real surface's. So may the line-up, where the crystals hardly bond.", "Alone, the slab of Si₃Ge has states deep in its gap, as a face that isn't fully reconstructed does. Its bare levels, the dipole and the work may therefore be far from a real surface's, and so may the line-up where the crystals hardly bond."]}, "run_times": ["structure search with the learned potential PET-MAD and D3 (248 atoms): 720 s on 16 vCPUs (AMD EPYC).", "r²SCAN+rVV10 potentials and edges of a bulk crystal in our DFT code, 2 runs (4 to 24 atoms): 4 to 9 s each on 16 vCPUs (AMD EPYC).", "HSE06 band edges of a bulk crystal in our DFT code (24 atoms): 11 s on 60 vCPUs (AMD EPYC).", "HSE06 band edges of a bulk crystal in our DFT code (4 atoms): 7 s on 16 vCPUs (AMD EPYC).", "r²SCAN+rVV10 relaxation of a slab in our DFT code, 3 runs (104 to 248 atoms): 109 to 3,381 s each on 16 vCPUs (AMD EPYC).", "r²SCAN+rVV10 single point of a slab in our DFT code, 3 runs (104 to 248 atoms): 42 to 329 s each on 16 vCPUs (AMD EPYC)."]}